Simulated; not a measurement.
{"property": "energy of slip along a plane", "host": "GaP", "host_structure": "zinc-blende", "slip": "slip by 1/2[1 -1 0] on (1 1 1), in the shuffle set", "condition": "10×10²⁰ free electrons per cm³", "series": ["The slip by 1/2[1 -1 0] on (1 1 1), in the shuffle set in zinc-blende GaP, by free carriers"], "definition": "It's the generalised stacking-fault energy: the excess over the perfect crystal, for each unit of area, as the crystal above a plane slips on that below. Its highest value is the unstable fault energy, and isn't a dislocation's Peierls barrier. On the straight path the atoms and the cell relax only along the normal. Its second half mirrors its first. On the free path they also relax sideways, at right angles to the vector. No atom relaxes along the vector, and the plane keeps its smallest cell, so a lower route may exist. The carriers have a uniform background of opposite charge in place of dopants, in the neutral crystal's lattice. The smearing weakens their binding, and a deep level can draw only on the carriers of this short cell.", "method": "r²SCAN, with plane waves and PAW, in a leaning periodic cell of 14 atoms with no vacuum, and one slip plane in its 22 Å. The learned potential PET-MAD mapped 143 shifts, up to 1.4 Å to either side of the straight path, in the unstrained neutral crystal. Its lowest route gave the free path's starts. The plane waves faded out smoothly about a cutoff of 360 eV, with Gaussian smearing of 0.1 eV, and energies are taken to zero width. It was relaxed on 10×10×1 k-points, and its energy is on 21×21×2. The DFT code's search for lower electronic states ran on each final structure, and included magnetic ones. HSE06, PBEsol and LDA repeated the highest points as single points on r²SCAN's structures, at 300, 300 and 300 eV. The structures were scaled by 0.998 for PBEsol and 0.989 for LDA, which brings the pure host to that functional's own volume. HSE06 took the coarser mesh, and its energies add r²SCAN's change from that to the finer one. There is no spin–orbit coupling, and no vibration or temperature. Neighbours are listed out to 2.88 Å, or to 1.22 times the nearest one's distance if that is more.", "known_errors": "The energy of slip hasn't been checked against measurements. Cells half as long again moved six curves' tops by 0.3% on average. A search on a wider grid, with about four times the points, found no lower unbroken path for any of 20 curves drawn at random. The effect of strain or of carriers hasn't been checked against measurements.", "geometry_r2SCAN": {"vector_in_the_printed_cells_ang": [1.928, -3.339, 0.0], "its_length_ang": 3.855, "gap_between_the_atomic_planes_ang": 2.361}, "straight_path": {"highest_energy_mJ_per_m2": {"r2SCAN": 1211, "HSE06": 1190, "PBEsol": 1061, "LDA": 1114}, "agreement": "The methods agree on the sign. They span 150, or 13% of their mean size.", "its_share_of_the_vector": 0.5, "steepest_slope_r2SCAN_GPa": 10.21, "curve_r2SCAN": {"share_of_the_vector": [0.071, 0.143, 0.214, 0.286, 0.357, 0.429, 0.5], "energy_mJ_per_m2": [41.9, 160, 345, 586, 863, 1107, 1211], "restoring_stress_GPa": [3.0, 5.57, 7.85, 9.66, 10.02, 6.93, 0.0], "expansion_along_the_normal_ang": [0.01, 0.05, 0.08, 0.1, 0.13, 0.17, 0.19], "shortest_distance_across_the_plane_ang": ["Ga–P 2.37", "Ga–P 2.40", "Ga–P 2.45", "Ga–P 2.52", "Ga–P 2.64", "Ga–P 2.81", "Ga–P 3.00"]}, "at_the_highest_point_r2SCAN": {"on_the_coarser_mesh_mJ_per_m2": 1217, "nearest_inequivalent_atoms": [{"element": "Ga", "height_ang": -4.37, "neighbours_ang": "1 P at 2.354, 3 P at 2.370", "bader_charge_e": 0.89}, {"element": "P", "height_ang": -2.01, "neighbours_ang": "1 Ga at 2.354, 3 Ga at 2.388", "bader_charge_e": -0.88}, {"element": "Ga", "height_ang": -1.15, "neighbours_ang": "3 P at 2.388", "bader_charge_e": 0.86}, {"element": "P", "height_ang": 1.15, "neighbours_ang": "3 Ga at 2.387", "bader_charge_e": -0.96}, {"element": "Ga", "height_ang": 2.01, "neighbours_ang": "3 P at 2.387, 1 P at 2.404", "bader_charge_e": 0.88}, {"element": "P", "height_ang": 4.41, "neighbours_ang": "3 Ga at 2.357, 1 Ga at 2.404", "bader_charge_e": -0.93}], "cell_ang": [[3.855, 0.0, 0.0], [1.928, 3.339, 0.0], [-0.964, -0.556, 22.227]], "atoms_ang": ["P 0.000 0.000 1.080", "Ga 1.928 1.113 1.883", "P 1.928 1.113 4.238", "Ga 3.855 2.226 5.053", "P 3.855 2.226 7.407", "Ga 0.000 0.000 8.272", "P 2.891 1.669 10.566", "Ga 4.819 2.782 11.430", "P 4.819 2.782 13.834", "Ga 0.964 0.556 14.609", "P 0.964 0.556 16.992", "Ga 2.891 1.669 17.778", "P 2.891 1.669 20.150", "Ga 4.819 2.782 20.945"]}}, "free_path": {"highest_energy_mJ_per_m2": {"r2SCAN": 1097, "HSE06": 1083, "PBEsol": 933, "LDA": 982}, "agreement": "The methods agree on the sign. They span 164, or 16% of their mean size.", "its_share_of_the_vector": 0.5, "curve_r2SCAN": {"share_of_the_vector": [0.071, 0.143, 0.214, 0.286, 0.357, 0.429, 0.5, 0.571, 0.643, 0.714, 0.786, 0.857, 0.929], "energy_mJ_per_m2": [41.6, 154, 322, 539, 786, 1004, 1097, 1004, 786, 539, 322, 154, 41.6], "restoring_stress_GPa": [2.93, 5.18, 7.13, 8.68, 8.97, 6.2, 0.0, -6.2, -8.97, -8.67, -7.13, -5.18, -2.93], "expansion_along_the_normal_ang": [0.02, 0.05, 0.07, 0.07, 0.07, 0.07, 0.07, 0.07, 0.07, 0.07, 0.07, 0.05, 0.02], "move_to_the_side_ang": [-0.07, -0.19, -0.27, -0.36, -0.46, -0.56, -0.6, -0.56, -0.46, -0.36, -0.27, -0.19, -0.07], "shortest_distance_across_the_plane_ang": ["Ga–P 2.37", "Ga–P 2.40", "Ga–P 2.44", "Ga–P 2.51", "Ga–P 2.62", "Ga–P 2.77", "Ga–P 2.94", "Ga–P 2.77", "Ga–P 2.62", "Ga–P 2.51", "Ga–P 2.44", "Ga–P 2.40", "Ga–P 2.37"]}, "at_the_highest_point_r2SCAN": {"on_the_coarser_mesh_mJ_per_m2": 1100, "nearest_inequivalent_atoms": [{"element": "Ga", "height_ang": -4.29, "neighbours_ang": "1 P at 2.349, 3 P at 2.371", "bader_charge_e": 0.89}, {"element": "P", "height_ang": -1.95, "neighbours_ang": "1 Ga at 2.349, 1 Ga at 2.354, 2 Ga at 2.401", "bader_charge_e": -0.89}, {"element": "Ga", "height_ang": -1.09, "neighbours_ang": "1 P at 2.354, 2 P at 2.401", "bader_charge_e": 0.87}, {"element": "P", "height_ang": 1.09, "neighbours_ang": "1 Ga at 2.362, 2 Ga at 2.408", "bader_charge_e": -0.97}, {"element": "Ga", "height_ang": 1.97, "neighbours_ang": "1 P at 2.362, 1 P at 2.399, 2 P at 2.408", "bader_charge_e": 0.87}, {"element": "P", "height_ang": 4.37, "neighbours_ang": "3 Ga at 2.357, 1 Ga at 2.399", "bader_charge_e": -0.93}], "cell_ang": [[3.855, 0.0, 0.0], [1.928, 3.339, 0.0], [-1.487, -0.858, 22.105]], "atoms_ang": ["P 0.175 0.101 1.147", "Ga 2.103 1.214 1.951", "P 2.114 1.220 4.304", "Ga 4.043 2.334 5.120", "P 3.938 2.274 7.466", "Ga 0.054 0.031 8.324", "P 2.566 1.482 10.505", "Ga 4.466 2.578 11.382", "P 4.470 2.581 13.781", "Ga 0.614 0.354 14.558", "P 0.619 0.358 16.939", "Ga 2.547 1.470 17.726", "P 2.543 1.468 20.097", "Ga 4.471 2.581 20.893"]}}, "perfect_crystal_r2SCAN": {"space_group": "F-43m (216)", "unstrained_cell_to_which_the_indices_refer": {"a_ang": 5.452, "b_ang": 5.452, "c_ang": 5.452, "alpha": 90.0, "beta": 90.0, "gamma": 90.0}, "bulk_modulus_at_fixed_shape_and_sites_GPa": 88, "unstrained_gap_eV": 1.85, "atoms": [{"element": "P", "neighbours_ang": "4 Ga at 2.361", "bader_charge_e": -0.94}, {"element": "Ga", "neighbours_ang": "4 P at 2.361", "bader_charge_e": 0.9}]}, "run_times": ["r²SCAN relaxation of the perfect crystal, in the DFT code (2 atoms): 7 s on 8 vCPUs (AMD EPYC).", "a search of paths of slip on the learned potential PET-MAD (8 atoms): 24 s on 16 vCPUs (AMD EPYC).", "r²SCAN single points of the perfect crystal, in the DFT code (14 atoms): 56 s on 8 vCPUs (AMD EPYC).", "r²SCAN relaxations and single points along a slip, in the DFT code, 3 runs (14 atoms): 197 to 2,504 s each on 16 vCPUs (Intel Xeon).", "HSE06 single points on r²SCAN's structures, in the DFT code (14 atoms): 357 s on 16 vCPUs (Intel Xeon).", "PBEsol search for the perfect crystal's volume, in the DFT code (2 atoms): 5 s on 8 vCPUs (AMD EPYC).", "PBEsol single points on r²SCAN's structures, in the DFT code (14 atoms): 133 s on 16 vCPUs (Intel Xeon).", "LDA search for the perfect crystal's volume, in the DFT code (2 atoms): 5 s on 8 vCPUs (AMD EPYC).", "LDA single points on r²SCAN's structures, in the DFT code (14 atoms): 130 s on 16 vCPUs (Intel Xeon)."]}